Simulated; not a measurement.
{"series": "Wet etching of SiF₃–N(SiH₃)₂ by OH⁻", "what_changes": "the number of explicit waters", "about": "These values are gathered from the members' own records, and the series may have further members that aren't given here. A pair of members is compared in the methods that have both. The methods disagree on it if two put it in opposite orders, each by more than any stated margin, and it's otherwise too close to tell if one is within that margin. Signs are counted likewise. A percentage is null where the mean size is within the margin. Agreement between methods doesn't show that they're right.", "quantities": [{"quantity": "the free-energy barrier at 25 °C, in kJ/mol, as the largest rise from the separate reactants, their complex or an intermediate", "methods_and_checks": ["Each cluster is a free molecule, whose name gives the bond that breaks after a dash, or as atoms 1 and 2 of its SMILES, and one step's rate isn't a film's etch rate. The functionals' values are def2-TZVPD single points by PySCF 2.15.1, in SMD water unless another continuum is named, on B3LYP-D4's structures, which a learned potential proposed, and with B3LYP-D4's vibrations. Any CCSD(T) is Psi4 1.11's DLPNO, with MP2's correction to the basis limit and ωB97M-V's solvation. The separate reactants are the cluster alone, and the etchant with its waters, each at 1 mol/L but for water, which is pure. Every method's barrier is along the path whose top is the lowest found by ωB97M-V, though it may start from a minimum beside that path, and every method's highest free energy is on that same path, which needn't be the lowest by the other methods. These calculations missed their check against measurements. ωB97M-V's barriers are 13 kJ/mol (17%) off on average for molecules in water, and order 49 of 53 clearly different pairs rightly, but its differences are about as far off as the measured ones are large. Against films' etch rates it's 27 kJ/mol (30%) off for Si, Ge and their compounds, and 44 (54%) too low for metals' oxides. It orders only 24 of 35 clear pairs of films rightly, and wrongly makes nitride faster than silica in dilute HF, and Ge slower than Si in H₂O₂.", {"for": ["no further water molecules", "1 further water molecule"], "about": "The continuum alone hydrates a small ion too weakly, so with few waters the separate reactants lie too high, by tens of kJ/mol where there are none, and the levels above them are too low. The barrier can still be much higher, with so little water to carry a proton or hydrate the group that leaves."}, "Water's own path also runs in such a bath, so a barrier above water's doesn't mean that this etchant slows the step."], "members": [{"member": "no further water molecules", "note": "Associative.", "ωB97M-V": 100.1, "PBE0-D3(BJ)": 91.6, "r²SCAN-D4": 86.9, "LC-ωPBE-D3(BJ)": 106.7, "CCSD(T)": 94.7, "ωB97M-V in C-PCM": 96.1}, {"member": "1 further water molecule", "note": "Associative.", "ωB97M-V": 96.2, "PBE0-D3(BJ)": 86.2, "r²SCAN-D4": 80.8, "LC-ωPBE-D3(BJ)": 92.0, "CCSD(T)": 97.2, "ωB97M-V in C-PCM": 98.0}, {"member": "2 further water molecules", "note": "Associative.", "ωB97M-V": 83.0, "PBE0-D3(BJ)": 70.9, "r²SCAN-D4": 68.1, "LC-ωPBE-D3(BJ)": 75.0, "CCSD(T)": 83.2, "ωB97M-V in C-PCM": 80.9}, {"member": "3 further water molecules", "note": "Associative.", "ωB97M-V": 85.3, "PBE0-D3(BJ)": 82.1, "r²SCAN-D4": 71.2, "LC-ωPBE-D3(BJ)": 79.2, "CCSD(T)": 93.8, "ωB97M-V in C-PCM": 84.9}, {"member": "4 further water molecules", "note": "Associative. Its record lists a doubt.", "ωB97M-V": 81.9, "PBE0-D3(BJ)": 73.5, "r²SCAN-D4": 68.1, "LC-ωPBE-D3(BJ)": 76.7, "ωB97M-V in C-PCM": 82.7}, {"member": "6 further water molecules", "note": "Associative.", "ωB97M-V": 80.7, "PBE0-D3(BJ)": 73.5, "r²SCAN-D4": 63.5, "LC-ωPBE-D3(BJ)": 69.0, "ωB97M-V in C-PCM": 85.8}], "agreement": {"margin": 4.0, "all methods": {"on_each_member's_sign": {"agree": 6, "disagree": 0}, "on_each_pair's_order": {"agree": 6, "disagree": 1, "too_close_to_tell": 8}}, "PBE0-D3(BJ) against ωB97M-V": {"on_each_member's_sign": {"agree": 6, "disagree": 0}, "on_each_pair's_order": {"agree": 9, "disagree": 0, "too_close_to_tell": 6}, "mean_difference": -8.23, "mean_absolute_difference_as_percent_of_the_mean_size": 9.4, "mean_absolute_difference_in_changes_between_members_as_percent_of_their_mean_size": 37.3}, "r²SCAN-D4 against ωB97M-V": {"on_each_member's_sign": {"agree": 6, "disagree": 0}, "on_each_pair's_order": {"agree": 9, "disagree": 0, "too_close_to_tell": 6}, "mean_difference": -14.8, "mean_absolute_difference_as_percent_of_the_mean_size": 16.8, "mean_absolute_difference_in_changes_between_members_as_percent_of_their_mean_size": 18.0}, "LC-ωPBE-D3(BJ) against ωB97M-V": {"on_each_member's_sign": {"agree": 6, "disagree": 0}, "on_each_pair's_order": {"agree": 9, "disagree": 0, "too_close_to_tell": 6}, "mean_difference": -4.77, "mean_absolute_difference_as_percent_of_the_mean_size": 7.9, "mean_absolute_difference_in_changes_between_members_as_percent_of_their_mean_size": 73.0}, "ωB97M-V in C-PCM against ωB97M-V": {"on_each_member's_sign": {"agree": 6, "disagree": 0}, "on_each_pair's_order": {"agree": 8, "disagree": 0, "too_close_to_tell": 7}, "mean_difference": 0.2, "mean_absolute_difference_as_percent_of_the_mean_size": 2.7, "mean_absolute_difference_in_changes_between_members_as_percent_of_their_mean_size": 41.1}, "CCSD(T) against ωB97M-V": {"on_each_member's_sign": {"agree": 4, "disagree": 0}, "on_each_pair's_order": {"agree": 2, "disagree": 0, "too_close_to_tell": 4}, "mean_difference": 1.08, "mean_absolute_difference_as_percent_of_the_mean_size": 4.1, "mean_absolute_difference_in_changes_between_members_as_percent_of_their_mean_size": 68.3}}}, {"quantity": "the path's highest free energy above the separate reactants at 25 °C, in kJ/mol", "methods_and_checks": ["Each cluster is a free molecule, whose name gives the bond that breaks after a dash, or as atoms 1 and 2 of its SMILES, and one step's rate isn't a film's etch rate. The functionals' values are def2-TZVPD single points by PySCF 2.15.1, in SMD water unless another continuum is named, on B3LYP-D4's structures, which a learned potential proposed, and with B3LYP-D4's vibrations. Any CCSD(T) is Psi4 1.11's DLPNO, with MP2's correction to the basis limit and ωB97M-V's solvation. The separate reactants are the cluster alone, and the etchant with its waters, each at 1 mol/L but for water, which is pure. Every method's barrier is along the path whose top is the lowest found by ωB97M-V, though it may start from a minimum beside that path, and every method's highest free energy is on that same path, which needn't be the lowest by the other methods. These calculations missed their check against measurements. ωB97M-V's barriers are 13 kJ/mol (17%) off on average for molecules in water, and order 49 of 53 clearly different pairs rightly, but its differences are about as far off as the measured ones are large. Against films' etch rates it's 27 kJ/mol (30%) off for Si, Ge and their compounds, and 44 (54%) too low for metals' oxides. It orders only 24 of 35 clear pairs of films rightly, and wrongly makes nitride faster than silica in dilute HF, and Ge slower than Si in H₂O₂.", {"for": ["no further water molecules", "1 further water molecule"], "about": "The continuum alone hydrates a small ion too weakly, so with few waters the separate reactants lie too high, by tens of kJ/mol where there are none, and the levels above them are too low. The barrier can still be much higher, with so little water to carry a proton or hydrate the group that leaves."}, "Water's own path also runs in such a bath, so a barrier above water's doesn't mean that this etchant slows the step."], "members": [{"member": "no further water molecules", "ωB97M-V": 23.6, "PBE0-D3(BJ)": 27.0, "r²SCAN-D4": 20.8, "LC-ωPBE-D3(BJ)": 28.4, "CCSD(T)": 27.4, "ωB97M-V in C-PCM": 23.4}, {"member": "1 further water molecule", "ωB97M-V": 28.4, "PBE0-D3(BJ)": 32.3, "r²SCAN-D4": 26.6, "LC-ωPBE-D3(BJ)": 31.8, "CCSD(T)": 32.2, "ωB97M-V in C-PCM": 34.1}, {"member": "2 further water molecules", "ωB97M-V": 34.4, "PBE0-D3(BJ)": 36.9, "r²SCAN-D4": 32.8, "LC-ωPBE-D3(BJ)": 37.3, "CCSD(T)": 37.5, "ωB97M-V in C-PCM": 42.3}, {"member": "3 further water molecules", "ωB97M-V": 33.8, "PBE0-D3(BJ)": 35.5, "r²SCAN-D4": 31.9, "LC-ωPBE-D3(BJ)": 36.1, "CCSD(T)": 37.8, "ωB97M-V in C-PCM": 42.4}, {"member": "4 further water molecules", "ωB97M-V": 37.7, "PBE0-D3(BJ)": 40.7, "r²SCAN-D4": 34.8, "LC-ωPBE-D3(BJ)": 42.6, "ωB97M-V in C-PCM": 38.0}, {"member": "6 further water molecules", "ωB97M-V": 39.3, "PBE0-D3(BJ)": 39.0, "r²SCAN-D4": 35.5, "LC-ωPBE-D3(BJ)": 43.2, "ωB97M-V in C-PCM": 36.7}], "agreement": {"margin": 4.0, "all methods": {"on_each_member's_sign": {"agree": 6, "disagree": 0}, "on_each_pair's_order": {"agree": 5, "disagree": 4, "too_close_to_tell": 6}}, "PBE0-D3(BJ) against ωB97M-V": {"on_each_member's_sign": {"agree": 6, "disagree": 0}, "on_each_pair's_order": {"agree": 8, "disagree": 0, "too_close_to_tell": 7}, "mean_difference": 2.37, "mean_absolute_difference_as_percent_of_the_mean_size": 7.5, "mean_absolute_difference_in_changes_between_members_as_percent_of_their_mean_size": 24.9}, "r²SCAN-D4 against ωB97M-V": {"on_each_member's_sign": {"agree": 6, "disagree": 0}, "on_each_pair's_order": {"agree": 9, "disagree": 0, "too_close_to_tell": 6}, "mean_difference": -2.47, "mean_absolute_difference_as_percent_of_the_mean_size": 7.5, "mean_absolute_difference_in_changes_between_members_as_percent_of_their_mean_size": 14.2}, "LC-ωPBE-D3(BJ) against ωB97M-V": {"on_each_member's_sign": {"agree": 6, "disagree": 0}, "on_each_pair's_order": {"agree": 10, "disagree": 0, "too_close_to_tell": 5}, "mean_difference": 3.7, "mean_absolute_difference_as_percent_of_the_mean_size": 11.3, "mean_absolute_difference_in_changes_between_members_as_percent_of_their_mean_size": 17.9}, "ωB97M-V in C-PCM against ωB97M-V": {"on_each_member's_sign": {"agree": 6, "disagree": 0}, "on_each_pair's_order": {"agree": 7, "disagree": 2, "too_close_to_tell": 6}, "mean_difference": 3.28, "mean_absolute_difference_as_percent_of_the_mean_size": 12.8, "mean_absolute_difference_in_changes_between_members_as_percent_of_their_mean_size": 80.1}, "CCSD(T) against ωB97M-V": {"on_each_member's_sign": {"agree": 4, "disagree": 0}, "on_each_pair's_order": {"agree": 5, "disagree": 0, "too_close_to_tell": 1}, "mean_difference": 3.68, "mean_absolute_difference_as_percent_of_the_mean_size": 12.2, "mean_absolute_difference_in_changes_between_members_as_percent_of_their_mean_size": 7.1}}}]}